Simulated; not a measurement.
{"series": "Thermal ALD on Ru(0001) with SiH(CH3)3", "what_changes": "the metal's precursor", "about": "These values are gathered from the members' own records, and the series may have further members that aren't given here. A pair of members is compared in the methods that have both. The methods disagree on it if two put it in opposite orders, each by more than any stated margin, and it's otherwise too close to tell if one is within that margin. Signs are counted likewise. A percentage is null where the mean size is within the margin. Agreement between methods doesn't show that they're right.", "quantities": [{"quantity": "the lowest temperature at which the film grows, limited or not, in K", "methods_and_checks": ["Our own mean-field simulations of thermal ALD on one face of the film, every 25 °C from 50 to 650 °C, with rate constants from plane-wave DFT: rev-vdW-DF2's structures and vibrations, and each functional's single points. Doses are 10 Pa of the precursor for 2 s and 100 Pa of each co-reactant for 10 s. optB88-vdW is close kin to rev-vdW-DF2, and RPBE has no dispersion, which can give a molecule a false barrier to landing. The model has only the film's own surface and buries free carbon only where a quantity says so, so it can miss the decomposition that ends a real window. It assumes that by-products never return, so that an uphill cycle can run, that a dose of Si or B limits itself, and that just one layer of a compound film can react in a cycle, and mixes freely. It also assumes that H and a co-reactant's own species don't crowd the precursor's, though in DFT's layers they do. Many windows rest on that, so a note gives rev-vdW-DF2's value with shared crowding where it differs. Each cycle has its own list of steps, whose choice can change a carbon-bearing precursor's growth hundreds of times, and decide whether there is any. A full layer can jam, since a step's products need their whole size in it, which can give a false lack of growth. Growth can be very sensitive to those sizes: making one residue 7% smaller cut one cycle's a hundredfold, and giving fragments that differ only in H their own sizes, in place of one, moved some onsets by over 200 K, in several functionals alike. Growth counts as the film's where it's near its composition, the precursor doesn't go on depositing with its residues, and no one foreign solid stays favoured, with over one atom a nm² of its foreign elements on the face, through all the doses (in unlimited growth, the precursor's) of the last cycle, or of most of the last ones where they swing. One usually is after some dose, so a real film may be impure. Growth doesn't count as self-limited where a longer dose of the precursor, or of a co-reactant with Al or Zn, was found to raise the deposit steeply, to several layers. All four functionals put every checked deposition from a halide, a carbonyl or RuO4 too far uphill, by about half of its enthalpy's mean size, so a lack of growth, or etching, may be false even where they agree. This model missed our pass mark against published processes (70% of each outcome right, and temperatures within 50 K, better than guessing their median and 75% in order). So did an earlier version, whose cases guided its changes. It ran at its own doses, on flat faces, and is fitted to no case, but wasn't built blind to any. Growth counted, self-limited or not, at any temperature that the paper tried, unless one foreign solid stayed favoured. The figures are rev-vdW-DF2's. Its new cases are too few for a pass. Of 6 processes that grew the metal, it grew it in 3, but all of those are just old cases with one more dose. In 6 that grew an oxide or a nitride, it grew no metal, but nothing else either. For 7 precursors, its temperatures of decomposition were a mean 219 K from the published ones (42% of the absolute temperature; +162 K with its sign), or 120 K (23%; +40 K) if their carbon can become graphite, against 85 K for guessing their median. Many of the published ones are only upper bounds, and one is disputed. On the old cases, which are no test of the changes, it grew the metal in 19 of the 24 that did (RPBE in 4, and rev-vdW-DF2 in 2 if every adsorbate crowds every other), and wrongly in 3 of the 11 that didn't. It was off by 78 K (16%; +58 K) in 18 lowest reported temperatures of growth, against 47 K for guessing, and by 267 K (50%; +255 K) in 8 of decomposition, or 126 K (24%; +37 K) with graphite, against 86 K. Temperatures outside 50 to 650 °C count as those ends, and without graphite 9 of the 15 precursors didn't decompose below 650 °C. Most of the processes that grew the metal burn the ligands of Ru, Rh or Ir, and none confirms the model's growth from a chloride, or of a silicide or an aluminide. The model also missed our pass mark on published processes for Co, Cu, Ni, Pt, W and four nitrides, with no silicide or aluminide among them. They were listed beforehand, but the model was then changed after runs on closely related cycles, and a few weren't calculated. In rev-vdW-DF2 it grew the metal in 13 of 15 that did (7 if every adsorbate crowds every other, and 4 in RPBE), though two of those were only a Cu precursor's own decomposition. The count stayed at 13 until more of nitrogen's steps were added, which made it 14, but that came after these results had been seen, so the gain is no test. It grew the metal in just 2 of 12 more that had been set aside as poorer tests. It grew a conducting nitride in 2 of 10 that did, and only from 450 °C. Of 28 that gave an oxide, another nitride or nothing, it wrongly grew the conductor in 11 (4 with that crowding), and nothing in 14. With O₂ or O₃ as the only co-reactant, all 12 processes of Co, Cu, Ni and W really gave oxides, but it gave the metal in 7. It was off by a mean 122 K (23% of the absolute temperature; +89 K with its sign) in 11 lowest reported temperatures of growth, most of all on the nitrides, against 79 K for guessing their median. In 11 temperatures of decomposition, many only bounds and none on Cu or Ni, it was off by 264 K (51%; +264 K), or 135 K (26%; +84 K) with graphite, against 66 K. Those figures count as 650 °C the 2 that didn't grow below that, and the 7 that didn't decompose (1 with graphite)."], "members": [{"member": "Ru(Me-amd)2(CO)2", "note": "None up to 923 K in rev-vdW-DF2, r²SCAN+rVV10, optB88-vdW and RPBE. As the precursor lands, a ligand already lets go of much of its hold on the metal, so its binding includes that, and its first barriers aren't those of the whole molecule. Whether a search finds such a form is partly chance, and can make similar precursors' binding differ by over 2 eV. The precursor's carbon has no sink in the model's main runs, so any that stays shuts the face, and limits the growth by assumption. A lack of deposition by the precursor alone, or a window's upper end, is therefore no sign that it's stable. In the other limit, if its carbon can also become graphite with no barrier, which may be too easy, the precursor alone first goes on depositing at 175 °C in rev-vdW-DF2. Only bare C atoms and chains become graphite, so any other fragments can jam the face, and delay that by over 100 K."}, {"member": "Ru(acac)2(CO)2", "note": "None up to 923 K in rev-vdW-DF2, r²SCAN+rVV10, optB88-vdW and RPBE. The precursor's carbon has no sink in the model's main runs, so any that stays shuts the face, and limits the growth by assumption. A lack of deposition by the precursor alone, or a window's upper end, is therefore no sign that it's stable. In the other limit, if its carbon can also become graphite with no barrier, which may be too easy, the precursor alone first goes on depositing at 175 °C in rev-vdW-DF2. Only bare C atoms and chains become graphite, so any other fragments can jam the face, and delay that by over 100 K."}, {"member": "Ru(acac)3", "note": "None up to 923 K in rev-vdW-DF2, r²SCAN+rVV10, optB88-vdW and RPBE. The precursor's carbon has no sink in the model's main runs, so any that stays shuts the face, and limits the growth by assumption. A lack of deposition by the precursor alone, or a window's upper end, is therefore no sign that it's stable. In the other limit, if its carbon can also become graphite with no barrier, which may be too easy, the precursor alone first goes on depositing at 175 °C in rev-vdW-DF2. Only bare C atoms and chains become graphite, so any other fragments can jam the face, and delay that by over 100 K."}, {"member": "Ru(hfac)2(CO)2", "note": "None up to 923 K in rev-vdW-DF2, r²SCAN+rVV10, optB88-vdW and RPBE. The precursor's carbon has no sink in the model's main runs, so any that stays shuts the face, and limits the growth by assumption. A lack of deposition by the precursor alone, or a window's upper end, is therefore no sign that it's stable. In the other limit, if its carbon can also become graphite with no barrier, which may be too easy, the precursor alone still stops up to 650 °C in rev-vdW-DF2. Other residues, or fragments that don't reach bare C, can still shut the face, so that is no sign of stability either."}, {"member": "RuCl4", "note": "None up to 923 K in rev-vdW-DF2 and r²SCAN+rVV10. With shared crowding, 498 K. The cycles already deposit from 448 K in rev-vdW-DF2 (solid C) and 498 K in r²SCAN+rVV10 (solid C), and only the favouring of that solid keeps this from counting. How much of it would form wasn't calculated. RuCl3 (which is assumed to be as volatile as RuI3) leaves as fast as its vapour pressure in the model allows at 400 to 600 °C in rev-vdW-DF2; 350 to 600 °C in r²SCAN+rVV10; 425 to 650 °C in optB88-vdW. That rate is an upper bound, and the pressure can be several powers of ten off, so any etching, onset or end of growth there is unsure. Each functional takes free RuCl4 at its own lowest spin, with 0 unpaired electrons in rev-vdW-DF2, but 4 in r²SCAN+rVV10. On the face they all began from rev-vdW-DF2's spin, so one that favours another may bind it too weakly, by up to several tenths of an eV.", "optB88-vdW": 448.0, "RPBE": 498.0}, {"member": "RuF5", "note": "None up to 923 K in rev-vdW-DF2, r²SCAN+rVV10, optB88-vdW and RPBE. How much of it would form wasn't calculated. RuF4 (which is assumed to be as volatile as RhF4) leaves as fast as its vapour pressure in the model allows at 125 °C in rev-vdW-DF2; 175 to 225 °C in r²SCAN+rVV10; 150 to 200 °C in optB88-vdW. That rate is an upper bound, and the pressure can be several powers of ten off, so any etching, onset or end of growth there is unsure. At 150 °C in rev-vdW-DF2 the cycles don't settle, but swing, and their mean is given. Such swings need the model's uniform layer, and may not be real."}, {"member": "RuO4", "note": "None up to 923 K in rev-vdW-DF2, r²SCAN+rVV10, optB88-vdW and RPBE. The cycles already deposit from 848 K in rev-vdW-DF2 (solid SiO2) and 848 K in optB88-vdW (solid SiO2), and only the favouring of that solid keeps this from counting. How much of it would form wasn't calculated. RuO3 or SiO leaves as fast as its vapour pressure in the model allows at 425 to 650 °C in rev-vdW-DF2; 625 to 650 °C in r²SCAN+rVV10; 450 to 650 °C in optB88-vdW; 425 to 550 °C in RPBE. That rate is an upper bound, and the pressure can be several powers of ten off, so any etching, onset or end of growth there is unsure. Up to 400 °C the film is etched as RuO3 in only some functionals (375 to 400 °C in RPBE), so that may be their error. At 375 °C that gas's vapour pressure is about 1e-7 Pa in rev-vdW-DF2, 1e-12 Pa in r²SCAN+rVV10, 1e-7 Pa in optB88-vdW and 1e4 Pa in RPBE."}, {"member": "RuOF4", "note": "With shared crowding, 873 K. How much of it would form wasn't calculated. At 400 °C rev-vdW-DF2 favours solid RuO2 after RuOF4, by 0.36 eV an atom; and C after SiH(CH3)3, by 0.85 eV an atom. The model keeps such atoms on top, for another dose to remove, so a real film may be less pure, or that solid. RuF4 (which is assumed to be as volatile as RhF4) or RuOF3 (which is assumed to be as volatile as MoOF3) or SiO leaves as fast as its vapour pressure in the model allows at 100 to 125 and 550 °C in rev-vdW-DF2; 175 to 200 °C in r²SCAN+rVV10; 150 to 175 and 550 °C in optB88-vdW; 425 °C in RPBE. That rate is an upper bound, and the pressure can be several powers of ten off, so any etching, onset or end of growth there is unsure. At 400 °C in r²SCAN+rVV10; 175 °C in optB88-vdW the cycles don't settle, but swing, and their mean is given. Such swings need the model's uniform layer, and may not be real.", "rev-vdW-DF2": 673.0, "r²SCAN+rVV10": 748.0, "optB88-vdW": 723.0}, {"member": "[RuCl2(CO)3]2", "note": "None up to 923 K in rev-vdW-DF2, r²SCAN+rVV10 and optB88-vdW. With shared crowding, 573 K. The cycles already deposit from 448 K in rev-vdW-DF2 (solid C), 498 K in r²SCAN+rVV10 (solid C) and 423 K in optB88-vdW (solid C), and only the favouring of that solid keeps this from counting. How much of it would form wasn't calculated. The precursor's carbon has no sink in the model's main runs, so any that stays shuts the face, and limits the growth by assumption. A lack of deposition by the precursor alone, or a window's upper end, is therefore no sign that it's stable. In the other limit, if its carbon can also become graphite with no barrier, which may be too easy, the precursor alone first goes on depositing at 300 °C in rev-vdW-DF2. Only bare C atoms and chains become graphite, so any other fragments can jam the face, and delay that by over 100 K. RuCl3 (which is assumed to be as volatile as RuI3) leaves as fast as its vapour pressure in the model allows at 425 to 475 °C in rev-vdW-DF2; 375 to 550 °C in r²SCAN+rVV10; 425 to 525 °C in optB88-vdW. That rate is an upper bound, and the pressure can be several powers of ten off, so any etching, onset or end of growth there is unsure.", "RPBE": 473.0}]}, {"quantity": "the lowest temperature at which the precursor by itself goes on depositing its metal, or a carbide, nitride, oxide or phosphide of it, in K", "methods_and_checks": ["Our own mean-field simulations of thermal ALD on one face of the film, every 25 °C from 50 to 650 °C, with rate constants from plane-wave DFT: rev-vdW-DF2's structures and vibrations, and each functional's single points. Doses are 10 Pa of the precursor for 2 s and 100 Pa of each co-reactant for 10 s. optB88-vdW is close kin to rev-vdW-DF2, and RPBE has no dispersion, which can give a molecule a false barrier to landing. The model has only the film's own surface and buries free carbon only where a quantity says so, so it can miss the decomposition that ends a real window. It assumes that by-products never return, so that an uphill cycle can run, that a dose of Si or B limits itself, and that just one layer of a compound film can react in a cycle, and mixes freely. It also assumes that H and a co-reactant's own species don't crowd the precursor's, though in DFT's layers they do. Many windows rest on that, so a note gives rev-vdW-DF2's value with shared crowding where it differs. Each cycle has its own list of steps, whose choice can change a carbon-bearing precursor's growth hundreds of times, and decide whether there is any. A full layer can jam, since a step's products need their whole size in it, which can give a false lack of growth. Growth can be very sensitive to those sizes: making one residue 7% smaller cut one cycle's a hundredfold, and giving fragments that differ only in H their own sizes, in place of one, moved some onsets by over 200 K, in several functionals alike. Growth counts as the film's where it's near its composition, the precursor doesn't go on depositing with its residues, and no one foreign solid stays favoured, with over one atom a nm² of its foreign elements on the face, through all the doses (in unlimited growth, the precursor's) of the last cycle, or of most of the last ones where they swing. One usually is after some dose, so a real film may be impure. Growth doesn't count as self-limited where a longer dose of the precursor, or of a co-reactant with Al or Zn, was found to raise the deposit steeply, to several layers. All four functionals put every checked deposition from a halide, a carbonyl or RuO4 too far uphill, by about half of its enthalpy's mean size, so a lack of growth, or etching, may be false even where they agree. This model missed our pass mark against published processes (70% of each outcome right, and temperatures within 50 K, better than guessing their median and 75% in order). So did an earlier version, whose cases guided its changes. It ran at its own doses, on flat faces, and is fitted to no case, but wasn't built blind to any. Growth counted, self-limited or not, at any temperature that the paper tried, unless one foreign solid stayed favoured. The figures are rev-vdW-DF2's. Its new cases are too few for a pass. Of 6 processes that grew the metal, it grew it in 3, but all of those are just old cases with one more dose. In 6 that grew an oxide or a nitride, it grew no metal, but nothing else either. For 7 precursors, its temperatures of decomposition were a mean 219 K from the published ones (42% of the absolute temperature; +162 K with its sign), or 120 K (23%; +40 K) if their carbon can become graphite, against 85 K for guessing their median. Many of the published ones are only upper bounds, and one is disputed. On the old cases, which are no test of the changes, it grew the metal in 19 of the 24 that did (RPBE in 4, and rev-vdW-DF2 in 2 if every adsorbate crowds every other), and wrongly in 3 of the 11 that didn't. It was off by 78 K (16%; +58 K) in 18 lowest reported temperatures of growth, against 47 K for guessing, and by 267 K (50%; +255 K) in 8 of decomposition, or 126 K (24%; +37 K) with graphite, against 86 K. Temperatures outside 50 to 650 °C count as those ends, and without graphite 9 of the 15 precursors didn't decompose below 650 °C. Most of the processes that grew the metal burn the ligands of Ru, Rh or Ir, and none confirms the model's growth from a chloride, or of a silicide or an aluminide. The model also missed our pass mark on published processes for Co, Cu, Ni, Pt, W and four nitrides, with no silicide or aluminide among them. They were listed beforehand, but the model was then changed after runs on closely related cycles, and a few weren't calculated. In rev-vdW-DF2 it grew the metal in 13 of 15 that did (7 if every adsorbate crowds every other, and 4 in RPBE), though two of those were only a Cu precursor's own decomposition. The count stayed at 13 until more of nitrogen's steps were added, which made it 14, but that came after these results had been seen, so the gain is no test. It grew the metal in just 2 of 12 more that had been set aside as poorer tests. It grew a conducting nitride in 2 of 10 that did, and only from 450 °C. Of 28 that gave an oxide, another nitride or nothing, it wrongly grew the conductor in 11 (4 with that crowding), and nothing in 14. With O₂ or O₃ as the only co-reactant, all 12 processes of Co, Cu, Ni and W really gave oxides, but it gave the metal in 7. It was off by a mean 122 K (23% of the absolute temperature; +89 K with its sign) in 11 lowest reported temperatures of growth, most of all on the nitrides, against 79 K for guessing their median. In 11 temperatures of decomposition, many only bounds and none on Cu or Ni, it was off by 264 K (51%; +264 K), or 135 K (26%; +84 K) with graphite, against 66 K. Those figures count as 650 °C the 2 that didn't grow below that, and the 7 that didn't decompose (1 with graphite)."], "members": [{"member": "Ru(Me-amd)2(CO)2", "note": "No temperature can be given in rev-vdW-DF2, r²SCAN+rVV10, optB88-vdW and RPBE. As the precursor lands, a ligand already lets go of much of its hold on the metal, so its binding includes that, and its first barriers aren't those of the whole molecule. Whether a search finds such a form is partly chance, and can make similar precursors' binding differ by over 2 eV. The precursor's carbon has no sink in the model's main runs, so any that stays shuts the face, and limits the growth by assumption. A lack of deposition by the precursor alone, or a window's upper end, is therefore no sign that it's stable. In the other limit, if its carbon can also become graphite with no barrier, which may be too easy, the precursor alone first goes on depositing at 175 °C in rev-vdW-DF2. Only bare C atoms and chains become graphite, so any other fragments can jam the face, and delay that by over 100 K."}, {"member": "Ru(acac)2(CO)2", "note": "No temperature can be given in rev-vdW-DF2, r²SCAN+rVV10, optB88-vdW and RPBE. The precursor's carbon has no sink in the model's main runs, so any that stays shuts the face, and limits the growth by assumption. A lack of deposition by the precursor alone, or a window's upper end, is therefore no sign that it's stable. In the other limit, if its carbon can also become graphite with no barrier, which may be too easy, the precursor alone first goes on depositing at 175 °C in rev-vdW-DF2. Only bare C atoms and chains become graphite, so any other fragments can jam the face, and delay that by over 100 K."}, {"member": "Ru(acac)3", "note": "No temperature can be given in rev-vdW-DF2, r²SCAN+rVV10, optB88-vdW and RPBE. The precursor's carbon has no sink in the model's main runs, so any that stays shuts the face, and limits the growth by assumption. A lack of deposition by the precursor alone, or a window's upper end, is therefore no sign that it's stable. In the other limit, if its carbon can also become graphite with no barrier, which may be too easy, the precursor alone first goes on depositing at 175 °C in rev-vdW-DF2. Only bare C atoms and chains become graphite, so any other fragments can jam the face, and delay that by over 100 K."}, {"member": "Ru(hfac)2(CO)2", "note": "No temperature can be given in rev-vdW-DF2, r²SCAN+rVV10, optB88-vdW and RPBE. The precursor's carbon has no sink in the model's main runs, so any that stays shuts the face, and limits the growth by assumption. A lack of deposition by the precursor alone, or a window's upper end, is therefore no sign that it's stable. In the other limit, if its carbon can also become graphite with no barrier, which may be too easy, the precursor alone still stops up to 650 °C in rev-vdW-DF2. Other residues, or fragments that don't reach bare C, can still shut the face, so that is no sign of stability either."}, {"member": "RuCl4", "note": "RuCl3 (which is assumed to be as volatile as RuI3) leaves as fast as its vapour pressure in the model allows at 400 to 575 °C in rev-vdW-DF2; 350 to 600 °C in r²SCAN+rVV10; 425 to 625 °C in optB88-vdW. That rate is an upper bound, and the pressure can be several powers of ten off, so any etching, onset or end of growth there is unsure. Each functional takes free RuCl4 at its own lowest spin, with 0 unpaired electrons in rev-vdW-DF2, but 4 in r²SCAN+rVV10. On the face they all began from rev-vdW-DF2's spin, so one that favours another may bind it too weakly, by up to several tenths of an eV.", "rev-vdW-DF2": 498.0, "r²SCAN+rVV10": 573.0, "optB88-vdW": 498.0, "RPBE": 698.0}, {"member": "RuF5", "note": "None up to 923 K in rev-vdW-DF2, r²SCAN+rVV10, optB88-vdW and RPBE. RuF4 (which is assumed to be as volatile as RhF4) leaves as fast as its vapour pressure in the model allows at 150 °C in optB88-vdW. That rate is an upper bound, and the pressure can be several powers of ten off, so any etching, onset or end of growth there is unsure."}, {"member": "RuO4", "note": "None up to 923 K in rev-vdW-DF2 and RPBE. RuO3 leaves as fast as its vapour pressure in the model allows at 425 to 650 °C in rev-vdW-DF2; 625 to 650 °C in r²SCAN+rVV10; 450 to 650 °C in optB88-vdW. That rate is an upper bound, and the pressure can be several powers of ten off, so any etching, onset or end of growth there is unsure.", "r²SCAN+rVV10": 823.0, "optB88-vdW": 898.0}, {"member": "RuOF4", "note": "None up to 923 K in rev-vdW-DF2, r²SCAN+rVV10, optB88-vdW and RPBE. RuF4 (which is assumed to be as volatile as RhF4) leaves as fast as its vapour pressure in the model allows at 100 °C in rev-vdW-DF2; 175 °C in r²SCAN+rVV10. That rate is an upper bound, and the pressure can be several powers of ten off, so any etching, onset or end of growth there is unsure."}, {"member": "[RuCl2(CO)3]2", "note": "The precursor's carbon has no sink in the model's main runs, so any that stays shuts the face, and limits the growth by assumption. A lack of deposition by the precursor alone, or a window's upper end, is therefore no sign that it's stable. In the other limit, if its carbon can also become graphite with no barrier, which may be too easy, the precursor alone first goes on depositing at 300 °C in rev-vdW-DF2. Only bare C atoms and chains become graphite, so any other fragments can jam the face, and delay that by over 100 K. RuCl3 (which is assumed to be as volatile as RuI3) leaves as fast as its vapour pressure in the model allows at 425 to 475 °C in rev-vdW-DF2; 375 to 550 °C in r²SCAN+rVV10; 425 to 525 °C in optB88-vdW. That rate is an upper bound, and the pressure can be several powers of ten off, so any etching, onset or end of growth there is unsure.", "rev-vdW-DF2": 573.0, "r²SCAN+rVV10": 623.0, "RPBE": 623.0}]}, {"quantity": "the lowest temperature at which one dose of the precursor by itself leaves a C atom a nm² in broken ligands, in K", "methods_and_checks": ["Our own mean-field simulations of thermal ALD on one face of the film, every 25 °C from 50 to 650 °C, with rate constants from plane-wave DFT: rev-vdW-DF2's structures and vibrations, and each functional's single points. Doses are 10 Pa of the precursor for 2 s and 100 Pa of each co-reactant for 10 s. optB88-vdW is close kin to rev-vdW-DF2, and RPBE has no dispersion, which can give a molecule a false barrier to landing. The model has only the film's own surface and buries free carbon only where a quantity says so, so it can miss the decomposition that ends a real window. It assumes that by-products never return, so that an uphill cycle can run, that a dose of Si or B limits itself, and that just one layer of a compound film can react in a cycle, and mixes freely. It also assumes that H and a co-reactant's own species don't crowd the precursor's, though in DFT's layers they do. Many windows rest on that, so a note gives rev-vdW-DF2's value with shared crowding where it differs. Each cycle has its own list of steps, whose choice can change a carbon-bearing precursor's growth hundreds of times, and decide whether there is any. A full layer can jam, since a step's products need their whole size in it, which can give a false lack of growth. Growth can be very sensitive to those sizes: making one residue 7% smaller cut one cycle's a hundredfold, and giving fragments that differ only in H their own sizes, in place of one, moved some onsets by over 200 K, in several functionals alike. Growth counts as the film's where it's near its composition, the precursor doesn't go on depositing with its residues, and no one foreign solid stays favoured, with over one atom a nm² of its foreign elements on the face, through all the doses (in unlimited growth, the precursor's) of the last cycle, or of most of the last ones where they swing. One usually is after some dose, so a real film may be impure. Growth doesn't count as self-limited where a longer dose of the precursor, or of a co-reactant with Al or Zn, was found to raise the deposit steeply, to several layers. All four functionals put every checked deposition from a halide, a carbonyl or RuO4 too far uphill, by about half of its enthalpy's mean size, so a lack of growth, or etching, may be false even where they agree. This model missed our pass mark against published processes (70% of each outcome right, and temperatures within 50 K, better than guessing their median and 75% in order). So did an earlier version, whose cases guided its changes. It ran at its own doses, on flat faces, and is fitted to no case, but wasn't built blind to any. Growth counted, self-limited or not, at any temperature that the paper tried, unless one foreign solid stayed favoured. The figures are rev-vdW-DF2's. Its new cases are too few for a pass. Of 6 processes that grew the metal, it grew it in 3, but all of those are just old cases with one more dose. In 6 that grew an oxide or a nitride, it grew no metal, but nothing else either. For 7 precursors, its temperatures of decomposition were a mean 219 K from the published ones (42% of the absolute temperature; +162 K with its sign), or 120 K (23%; +40 K) if their carbon can become graphite, against 85 K for guessing their median. Many of the published ones are only upper bounds, and one is disputed. On the old cases, which are no test of the changes, it grew the metal in 19 of the 24 that did (RPBE in 4, and rev-vdW-DF2 in 2 if every adsorbate crowds every other), and wrongly in 3 of the 11 that didn't. It was off by 78 K (16%; +58 K) in 18 lowest reported temperatures of growth, against 47 K for guessing, and by 267 K (50%; +255 K) in 8 of decomposition, or 126 K (24%; +37 K) with graphite, against 86 K. Temperatures outside 50 to 650 °C count as those ends, and without graphite 9 of the 15 precursors didn't decompose below 650 °C. Most of the processes that grew the metal burn the ligands of Ru, Rh or Ir, and none confirms the model's growth from a chloride, or of a silicide or an aluminide. The model also missed our pass mark on published processes for Co, Cu, Ni, Pt, W and four nitrides, with no silicide or aluminide among them. They were listed beforehand, but the model was then changed after runs on closely related cycles, and a few weren't calculated. In rev-vdW-DF2 it grew the metal in 13 of 15 that did (7 if every adsorbate crowds every other, and 4 in RPBE), though two of those were only a Cu precursor's own decomposition. The count stayed at 13 until more of nitrogen's steps were added, which made it 14, but that came after these results had been seen, so the gain is no test. It grew the metal in just 2 of 12 more that had been set aside as poorer tests. It grew a conducting nitride in 2 of 10 that did, and only from 450 °C. Of 28 that gave an oxide, another nitride or nothing, it wrongly grew the conductor in 11 (4 with that crowding), and nothing in 14. With O₂ or O₃ as the only co-reactant, all 12 processes of Co, Cu, Ni and W really gave oxides, but it gave the metal in 7. It was off by a mean 122 K (23% of the absolute temperature; +89 K with its sign) in 11 lowest reported temperatures of growth, most of all on the nitrides, against 79 K for guessing their median. In 11 temperatures of decomposition, many only bounds and none on Cu or Ni, it was off by 264 K (51%; +264 K), or 135 K (26%; +84 K) with graphite, against 66 K. Those figures count as 650 °C the 2 that didn't grow below that, and the 7 that didn't decompose (1 with graphite)."], "members": [{"member": "Ru(Me-amd)2(CO)2", "note": "Perhaps lower in rev-vdW-DF2, r²SCAN+rVV10, optB88-vdW and RPBE. As the precursor lands, a ligand already lets go of much of its hold on the metal, so its binding includes that, and its first barriers aren't those of the whole molecule. Whether a search finds such a form is partly chance, and can make similar precursors' binding differ by over 2 eV. The precursor's carbon has no sink in the model's main runs, so any that stays shuts the face, and limits the growth by assumption. A lack of deposition by the precursor alone, or a window's upper end, is therefore no sign that it's stable. In the other limit, if its carbon can also become graphite with no barrier, which may be too easy, the precursor alone first goes on depositing at 175 °C in rev-vdW-DF2. Only bare C atoms and chains become graphite, so any other fragments can jam the face, and delay that by over 100 K.", "rev-vdW-DF2": 323.0, "r²SCAN+rVV10": 323.0, "optB88-vdW": 323.0, "RPBE": 323.0}, {"member": "Ru(acac)2(CO)2", "note": "None up to 923 K in RPBE. Perhaps lower in rev-vdW-DF2, r²SCAN+rVV10 and optB88-vdW. The precursor's carbon has no sink in the model's main runs, so any that stays shuts the face, and limits the growth by assumption. A lack of deposition by the precursor alone, or a window's upper end, is therefore no sign that it's stable. In the other limit, if its carbon can also become graphite with no barrier, which may be too easy, the precursor alone first goes on depositing at 175 °C in rev-vdW-DF2. Only bare C atoms and chains become graphite, so any other fragments can jam the face, and delay that by over 100 K.", "rev-vdW-DF2": 323.0, "r²SCAN+rVV10": 323.0, "optB88-vdW": 323.0}, {"member": "Ru(acac)3", "note": "None up to 923 K in RPBE. Perhaps lower in rev-vdW-DF2, r²SCAN+rVV10 and optB88-vdW. The precursor's carbon has no sink in the model's main runs, so any that stays shuts the face, and limits the growth by assumption. A lack of deposition by the precursor alone, or a window's upper end, is therefore no sign that it's stable. In the other limit, if its carbon can also become graphite with no barrier, which may be too easy, the precursor alone first goes on depositing at 175 °C in rev-vdW-DF2. Only bare C atoms and chains become graphite, so any other fragments can jam the face, and delay that by over 100 K.", "rev-vdW-DF2": 323.0, "r²SCAN+rVV10": 323.0, "optB88-vdW": 323.0}, {"member": "Ru(hfac)2(CO)2", "note": "None up to 923 K in RPBE. Perhaps lower in optB88-vdW. The precursor's carbon has no sink in the model's main runs, so any that stays shuts the face, and limits the growth by assumption. A lack of deposition by the precursor alone, or a window's upper end, is therefore no sign that it's stable. In the other limit, if its carbon can also become graphite with no barrier, which may be too easy, the precursor alone still stops up to 650 °C in rev-vdW-DF2. Other residues, or fragments that don't reach bare C, can still shut the face, so that is no sign of stability either.", "rev-vdW-DF2": 348.0, "r²SCAN+rVV10": 373.0, "optB88-vdW": 323.0}, {"member": "[RuCl2(CO)3]2", "note": "None up to 923 K in rev-vdW-DF2, r²SCAN+rVV10, optB88-vdW and RPBE. The precursor's carbon has no sink in the model's main runs, so any that stays shuts the face, and limits the growth by assumption. A lack of deposition by the precursor alone, or a window's upper end, is therefore no sign that it's stable. In the other limit, if its carbon can also become graphite with no barrier, which may be too easy, the precursor alone first goes on depositing at 300 °C in rev-vdW-DF2. Only bare C atoms and chains become graphite, so any other fragments can jam the face, and delay that by over 100 K. RuCl3 (which is assumed to be as volatile as RuI3) leaves as fast as its vapour pressure in the model allows at 425 to 475 °C in rev-vdW-DF2; 375 to 550 °C in r²SCAN+rVV10; 425 to 525 °C in optB88-vdW. That rate is an upper bound, and the pressure can be several powers of ten off, so any etching, onset or end of growth there is unsure."}], "agreement": {"margin": 25.0, "all methods but RPBE": {"on_each_member's_sign": {"agree": 4, "disagree": 0}, "on_each_pair's_order": {"agree": 0, "disagree": 0, "too_close_to_tell": 6}}, "all methods": {"on_each_member's_sign": {"agree": 4, "disagree": 0}, "on_each_pair's_order": {"agree": 0, "disagree": 0, "too_close_to_tell": 6}}, "r²SCAN+rVV10 against rev-vdW-DF2": {"on_each_member's_sign": {"agree": 4, "disagree": 0}, "on_each_pair's_order": {"agree": 0, "disagree": 0, "too_close_to_tell": 6}, "mean_difference": 6.25, "mean_absolute_difference_as_percent_of_the_mean_size": 1.9, "mean_absolute_difference_in_changes_between_members_as_percent_of_their_mean_size": null}, "optB88-vdW against rev-vdW-DF2": {"on_each_member's_sign": {"agree": 4, "disagree": 0}, "on_each_pair's_order": {"agree": 0, "disagree": 0, "too_close_to_tell": 6}, "mean_difference": -6.25, "mean_absolute_difference_as_percent_of_the_mean_size": 1.9, "mean_absolute_difference_in_changes_between_members_as_percent_of_their_mean_size": null}}}, {"quantity": "the lowest temperature at which the precursor by itself goes on depositing if its carbon can also become graphite with no barrier, in K", "methods_and_checks": ["Our own mean-field simulations of thermal ALD on one face of the film, every 25 °C from 50 to 650 °C, with rate constants from plane-wave DFT: rev-vdW-DF2's structures and vibrations, and each functional's single points. Doses are 10 Pa of the precursor for 2 s and 100 Pa of each co-reactant for 10 s. optB88-vdW is close kin to rev-vdW-DF2, and RPBE has no dispersion, which can give a molecule a false barrier to landing. The model has only the film's own surface and buries free carbon only where a quantity says so, so it can miss the decomposition that ends a real window. It assumes that by-products never return, so that an uphill cycle can run, that a dose of Si or B limits itself, and that just one layer of a compound film can react in a cycle, and mixes freely. It also assumes that H and a co-reactant's own species don't crowd the precursor's, though in DFT's layers they do. Many windows rest on that, so a note gives rev-vdW-DF2's value with shared crowding where it differs. Each cycle has its own list of steps, whose choice can change a carbon-bearing precursor's growth hundreds of times, and decide whether there is any. A full layer can jam, since a step's products need their whole size in it, which can give a false lack of growth. Growth can be very sensitive to those sizes: making one residue 7% smaller cut one cycle's a hundredfold, and giving fragments that differ only in H their own sizes, in place of one, moved some onsets by over 200 K, in several functionals alike. Growth counts as the film's where it's near its composition, the precursor doesn't go on depositing with its residues, and no one foreign solid stays favoured, with over one atom a nm² of its foreign elements on the face, through all the doses (in unlimited growth, the precursor's) of the last cycle, or of most of the last ones where they swing. One usually is after some dose, so a real film may be impure. Growth doesn't count as self-limited where a longer dose of the precursor, or of a co-reactant with Al or Zn, was found to raise the deposit steeply, to several layers. All four functionals put every checked deposition from a halide, a carbonyl or RuO4 too far uphill, by about half of its enthalpy's mean size, so a lack of growth, or etching, may be false even where they agree. This model missed our pass mark against published processes (70% of each outcome right, and temperatures within 50 K, better than guessing their median and 75% in order). So did an earlier version, whose cases guided its changes. It ran at its own doses, on flat faces, and is fitted to no case, but wasn't built blind to any. Growth counted, self-limited or not, at any temperature that the paper tried, unless one foreign solid stayed favoured. The figures are rev-vdW-DF2's. Its new cases are too few for a pass. Of 6 processes that grew the metal, it grew it in 3, but all of those are just old cases with one more dose. In 6 that grew an oxide or a nitride, it grew no metal, but nothing else either. For 7 precursors, its temperatures of decomposition were a mean 219 K from the published ones (42% of the absolute temperature; +162 K with its sign), or 120 K (23%; +40 K) if their carbon can become graphite, against 85 K for guessing their median. Many of the published ones are only upper bounds, and one is disputed. On the old cases, which are no test of the changes, it grew the metal in 19 of the 24 that did (RPBE in 4, and rev-vdW-DF2 in 2 if every adsorbate crowds every other), and wrongly in 3 of the 11 that didn't. It was off by 78 K (16%; +58 K) in 18 lowest reported temperatures of growth, against 47 K for guessing, and by 267 K (50%; +255 K) in 8 of decomposition, or 126 K (24%; +37 K) with graphite, against 86 K. Temperatures outside 50 to 650 °C count as those ends, and without graphite 9 of the 15 precursors didn't decompose below 650 °C. Most of the processes that grew the metal burn the ligands of Ru, Rh or Ir, and none confirms the model's growth from a chloride, or of a silicide or an aluminide. The model also missed our pass mark on published processes for Co, Cu, Ni, Pt, W and four nitrides, with no silicide or aluminide among them. They were listed beforehand, but the model was then changed after runs on closely related cycles, and a few weren't calculated. In rev-vdW-DF2 it grew the metal in 13 of 15 that did (7 if every adsorbate crowds every other, and 4 in RPBE), though two of those were only a Cu precursor's own decomposition. The count stayed at 13 until more of nitrogen's steps were added, which made it 14, but that came after these results had been seen, so the gain is no test. It grew the metal in just 2 of 12 more that had been set aside as poorer tests. It grew a conducting nitride in 2 of 10 that did, and only from 450 °C. Of 28 that gave an oxide, another nitride or nothing, it wrongly grew the conductor in 11 (4 with that crowding), and nothing in 14. With O₂ or O₃ as the only co-reactant, all 12 processes of Co, Cu, Ni and W really gave oxides, but it gave the metal in 7. It was off by a mean 122 K (23% of the absolute temperature; +89 K with its sign) in 11 lowest reported temperatures of growth, most of all on the nitrides, against 79 K for guessing their median. In 11 temperatures of decomposition, many only bounds and none on Cu or Ni, it was off by 264 K (51%; +264 K), or 135 K (26%; +84 K) with graphite, against 66 K. Those figures count as 650 °C the 2 that didn't grow below that, and the 7 that didn't decompose (1 with graphite)."], "members": [{"member": "Ru(Me-amd)2(CO)2", "note": "No temperature can be given in RPBE. As the precursor lands, a ligand already lets go of much of its hold on the metal, so its binding includes that, and its first barriers aren't those of the whole molecule. Whether a search finds such a form is partly chance, and can make similar precursors' binding differ by over 2 eV. The precursor's carbon has no sink in the model's main runs, so any that stays shuts the face, and limits the growth by assumption. A lack of deposition by the precursor alone, or a window's upper end, is therefore no sign that it's stable. In the other limit, if its carbon can also become graphite with no barrier, which may be too easy, the precursor alone first goes on depositing at 175 °C in rev-vdW-DF2. Only bare C atoms and chains become graphite, so any other fragments can jam the face, and delay that by over 100 K.", "rev-vdW-DF2": 448.0, "r²SCAN+rVV10": 473.0, "optB88-vdW": 448.0}, {"member": "Ru(acac)2(CO)2", "note": "No temperature can be given in RPBE. The precursor's carbon has no sink in the model's main runs, so any that stays shuts the face, and limits the growth by assumption. A lack of deposition by the precursor alone, or a window's upper end, is therefore no sign that it's stable. In the other limit, if its carbon can also become graphite with no barrier, which may be too easy, the precursor alone first goes on depositing at 175 °C in rev-vdW-DF2. Only bare C atoms and chains become graphite, so any other fragments can jam the face, and delay that by over 100 K.", "rev-vdW-DF2": 448.0, "r²SCAN+rVV10": 473.0, "optB88-vdW": 423.0}, {"member": "Ru(acac)3", "note": "No temperature can be given in RPBE. The precursor's carbon has no sink in the model's main runs, so any that stays shuts the face, and limits the growth by assumption. A lack of deposition by the precursor alone, or a window's upper end, is therefore no sign that it's stable. In the other limit, if its carbon can also become graphite with no barrier, which may be too easy, the precursor alone first goes on depositing at 175 °C in rev-vdW-DF2. Only bare C atoms and chains become graphite, so any other fragments can jam the face, and delay that by over 100 K.", "rev-vdW-DF2": 448.0, "r²SCAN+rVV10": 498.0, "optB88-vdW": 448.0}, {"member": "Ru(hfac)2(CO)2", "note": "No temperature can be given in rev-vdW-DF2, r²SCAN+rVV10, optB88-vdW and RPBE. The precursor's carbon has no sink in the model's main runs, so any that stays shuts the face, and limits the growth by assumption. A lack of deposition by the precursor alone, or a window's upper end, is therefore no sign that it's stable. In the other limit, if its carbon can also become graphite with no barrier, which may be too easy, the precursor alone still stops up to 650 °C in rev-vdW-DF2. Other residues, or fragments that don't reach bare C, can still shut the face, so that is no sign of stability either."}, {"member": "[RuCl2(CO)3]2", "note": "The precursor's carbon has no sink in the model's main runs, so any that stays shuts the face, and limits the growth by assumption. A lack of deposition by the precursor alone, or a window's upper end, is therefore no sign that it's stable. In the other limit, if its carbon can also become graphite with no barrier, which may be too easy, the precursor alone first goes on depositing at 300 °C in rev-vdW-DF2. Only bare C atoms and chains become graphite, so any other fragments can jam the face, and delay that by over 100 K. RuCl3 (which is assumed to be as volatile as RuI3) leaves as fast as its vapour pressure in the model allows at 425 to 475 °C in rev-vdW-DF2; 375 to 550 °C in r²SCAN+rVV10; 425 to 525 °C in optB88-vdW. That rate is an upper bound, and the pressure can be several powers of ten off, so any etching, onset or end of growth there is unsure.", "rev-vdW-DF2": 573.0, "r²SCAN+rVV10": 623.0, "RPBE": 623.0}]}, {"quantity": "the width of the film's window of self-limited growth up to 400 °C, in K (25 for each temperature in it)", "methods_and_checks": ["Our own mean-field simulations of thermal ALD on one face of the film, every 25 °C from 50 to 650 °C, with rate constants from plane-wave DFT: rev-vdW-DF2's structures and vibrations, and each functional's single points. Doses are 10 Pa of the precursor for 2 s and 100 Pa of each co-reactant for 10 s. optB88-vdW is close kin to rev-vdW-DF2, and RPBE has no dispersion, which can give a molecule a false barrier to landing. The model has only the film's own surface and buries free carbon only where a quantity says so, so it can miss the decomposition that ends a real window. It assumes that by-products never return, so that an uphill cycle can run, that a dose of Si or B limits itself, and that just one layer of a compound film can react in a cycle, and mixes freely. It also assumes that H and a co-reactant's own species don't crowd the precursor's, though in DFT's layers they do. Many windows rest on that, so a note gives rev-vdW-DF2's value with shared crowding where it differs. Each cycle has its own list of steps, whose choice can change a carbon-bearing precursor's growth hundreds of times, and decide whether there is any. A full layer can jam, since a step's products need their whole size in it, which can give a false lack of growth. Growth can be very sensitive to those sizes: making one residue 7% smaller cut one cycle's a hundredfold, and giving fragments that differ only in H their own sizes, in place of one, moved some onsets by over 200 K, in several functionals alike. Growth counts as the film's where it's near its composition, the precursor doesn't go on depositing with its residues, and no one foreign solid stays favoured, with over one atom a nm² of its foreign elements on the face, through all the doses (in unlimited growth, the precursor's) of the last cycle, or of most of the last ones where they swing. One usually is after some dose, so a real film may be impure. Growth doesn't count as self-limited where a longer dose of the precursor, or of a co-reactant with Al or Zn, was found to raise the deposit steeply, to several layers. All four functionals put every checked deposition from a halide, a carbonyl or RuO4 too far uphill, by about half of its enthalpy's mean size, so a lack of growth, or etching, may be false even where they agree. This model missed our pass mark against published processes (70% of each outcome right, and temperatures within 50 K, better than guessing their median and 75% in order). So did an earlier version, whose cases guided its changes. It ran at its own doses, on flat faces, and is fitted to no case, but wasn't built blind to any. Growth counted, self-limited or not, at any temperature that the paper tried, unless one foreign solid stayed favoured. The figures are rev-vdW-DF2's. Its new cases are too few for a pass. Of 6 processes that grew the metal, it grew it in 3, but all of those are just old cases with one more dose. In 6 that grew an oxide or a nitride, it grew no metal, but nothing else either. For 7 precursors, its temperatures of decomposition were a mean 219 K from the published ones (42% of the absolute temperature; +162 K with its sign), or 120 K (23%; +40 K) if their carbon can become graphite, against 85 K for guessing their median. Many of the published ones are only upper bounds, and one is disputed. On the old cases, which are no test of the changes, it grew the metal in 19 of the 24 that did (RPBE in 4, and rev-vdW-DF2 in 2 if every adsorbate crowds every other), and wrongly in 3 of the 11 that didn't. It was off by 78 K (16%; +58 K) in 18 lowest reported temperatures of growth, against 47 K for guessing, and by 267 K (50%; +255 K) in 8 of decomposition, or 126 K (24%; +37 K) with graphite, against 86 K. Temperatures outside 50 to 650 °C count as those ends, and without graphite 9 of the 15 precursors didn't decompose below 650 °C. Most of the processes that grew the metal burn the ligands of Ru, Rh or Ir, and none confirms the model's growth from a chloride, or of a silicide or an aluminide. The model also missed our pass mark on published processes for Co, Cu, Ni, Pt, W and four nitrides, with no silicide or aluminide among them. They were listed beforehand, but the model was then changed after runs on closely related cycles, and a few weren't calculated. In rev-vdW-DF2 it grew the metal in 13 of 15 that did (7 if every adsorbate crowds every other, and 4 in RPBE), though two of those were only a Cu precursor's own decomposition. The count stayed at 13 until more of nitrogen's steps were added, which made it 14, but that came after these results had been seen, so the gain is no test. It grew the metal in just 2 of 12 more that had been set aside as poorer tests. It grew a conducting nitride in 2 of 10 that did, and only from 450 °C. Of 28 that gave an oxide, another nitride or nothing, it wrongly grew the conductor in 11 (4 with that crowding), and nothing in 14. With O₂ or O₃ as the only co-reactant, all 12 processes of Co, Cu, Ni and W really gave oxides, but it gave the metal in 7. It was off by a mean 122 K (23% of the absolute temperature; +89 K with its sign) in 11 lowest reported temperatures of growth, most of all on the nitrides, against 79 K for guessing their median. In 11 temperatures of decomposition, many only bounds and none on Cu or Ni, it was off by 264 K (51%; +264 K), or 135 K (26%; +84 K) with graphite, against 66 K. Those figures count as 650 °C the 2 that didn't grow below that, and the 7 that didn't decompose (1 with graphite)."], "members": [{"member": "Ru(Me-amd)2(CO)2", "note": "As the precursor lands, a ligand already lets go of much of its hold on the metal, so its binding includes that, and its first barriers aren't those of the whole molecule. Whether a search finds such a form is partly chance, and can make similar precursors' binding differ by over 2 eV. The precursor's carbon has no sink in the model's main runs, so any that stays shuts the face, and limits the growth by assumption. A lack of deposition by the precursor alone, or a window's upper end, is therefore no sign that it's stable. In the other limit, if its carbon can also become graphite with no barrier, which may be too easy, the precursor alone first goes on depositing at 175 °C in rev-vdW-DF2. Only bare C atoms and chains become graphite, so any other fragments can jam the face, and delay that by over 100 K.", "rev-vdW-DF2": 0.0, "r²SCAN+rVV10": 0.0, "optB88-vdW": 0.0, "RPBE": 0.0}, {"member": "Ru(acac)2(CO)2", "note": "The precursor's carbon has no sink in the model's main runs, so any that stays shuts the face, and limits the growth by assumption. A lack of deposition by the precursor alone, or a window's upper end, is therefore no sign that it's stable. In the other limit, if its carbon can also become graphite with no barrier, which may be too easy, the precursor alone first goes on depositing at 175 °C in rev-vdW-DF2. Only bare C atoms and chains become graphite, so any other fragments can jam the face, and delay that by over 100 K.", "rev-vdW-DF2": 0.0, "r²SCAN+rVV10": 0.0, "optB88-vdW": 0.0, "RPBE": 0.0}, {"member": "Ru(acac)3", "note": "The precursor's carbon has no sink in the model's main runs, so any that stays shuts the face, and limits the growth by assumption. A lack of deposition by the precursor alone, or a window's upper end, is therefore no sign that it's stable. In the other limit, if its carbon can also become graphite with no barrier, which may be too easy, the precursor alone first goes on depositing at 175 °C in rev-vdW-DF2. Only bare C atoms and chains become graphite, so any other fragments can jam the face, and delay that by over 100 K.", "rev-vdW-DF2": 0.0, "r²SCAN+rVV10": 0.0, "optB88-vdW": 0.0, "RPBE": 0.0}, {"member": "Ru(hfac)2(CO)2", "note": "The precursor's carbon has no sink in the model's main runs, so any that stays shuts the face, and limits the growth by assumption. A lack of deposition by the precursor alone, or a window's upper end, is therefore no sign that it's stable. In the other limit, if its carbon can also become graphite with no barrier, which may be too easy, the precursor alone still stops up to 650 °C in rev-vdW-DF2. Other residues, or fragments that don't reach bare C, can still shut the face, so that is no sign of stability either.", "rev-vdW-DF2": 0.0, "r²SCAN+rVV10": 0.0, "optB88-vdW": 0.0, "RPBE": 0.0}, {"member": "RuCl4", "note": "RuCl3 (which is assumed to be as volatile as RuI3) leaves as fast as its vapour pressure in the model allows at 400 to 600 °C in rev-vdW-DF2; 350 to 600 °C in r²SCAN+rVV10; 425 to 650 °C in optB88-vdW. That rate is an upper bound, and the pressure can be several powers of ten off, so any etching, onset or end of growth there is unsure. Each functional takes free RuCl4 at its own lowest spin, with 0 unpaired electrons in rev-vdW-DF2, but 4 in r²SCAN+rVV10. On the face they all began from rev-vdW-DF2's spin, so one that favours another may bind it too weakly, by up to several tenths of an eV.", "rev-vdW-DF2": 0.0, "r²SCAN+rVV10": 0.0, "optB88-vdW": 50.0, "RPBE": 50.0}, {"member": "RuF5", "note": "RuF4 (which is assumed to be as volatile as RhF4) leaves as fast as its vapour pressure in the model allows at 125 °C in rev-vdW-DF2; 175 to 225 °C in r²SCAN+rVV10; 150 to 200 °C in optB88-vdW. That rate is an upper bound, and the pressure can be several powers of ten off, so any etching, onset or end of growth there is unsure. At 150 °C in rev-vdW-DF2 the cycles don't settle, but swing, and their mean is given. Such swings need the model's uniform layer, and may not be real.", "rev-vdW-DF2": 0.0, "r²SCAN+rVV10": 0.0, "optB88-vdW": 0.0, "RPBE": 0.0}, {"member": "RuO4", "note": "RuO3 or SiO leaves as fast as its vapour pressure in the model allows at 425 to 650 °C in rev-vdW-DF2; 625 to 650 °C in r²SCAN+rVV10; 450 to 650 °C in optB88-vdW; 425 to 550 °C in RPBE. That rate is an upper bound, and the pressure can be several powers of ten off, so any etching, onset or end of growth there is unsure. Up to 400 °C the film is etched as RuO3 in only some functionals (375 to 400 °C in RPBE), so that may be their error. At 375 °C that gas's vapour pressure is about 1e-7 Pa in rev-vdW-DF2, 1e-12 Pa in r²SCAN+rVV10, 1e-7 Pa in optB88-vdW and 1e4 Pa in RPBE.", "rev-vdW-DF2": 0.0, "r²SCAN+rVV10": 0.0, "optB88-vdW": 0.0, "RPBE": 0.0}, {"member": "RuOF4", "note": "With shared crowding, 0 K. At 400 °C rev-vdW-DF2 favours solid RuO2 after RuOF4, by 0.36 eV an atom; and C after SiH(CH3)3, by 0.85 eV an atom. The model keeps such atoms on top, for another dose to remove, so a real film may be less pure, or that solid. RuF4 (which is assumed to be as volatile as RhF4) or RuOF3 (which is assumed to be as volatile as MoOF3) or SiO leaves as fast as its vapour pressure in the model allows at 100 to 125 and 550 °C in rev-vdW-DF2; 175 to 200 °C in r²SCAN+rVV10; 150 to 175 and 550 °C in optB88-vdW; 425 °C in RPBE. That rate is an upper bound, and the pressure can be several powers of ten off, so any etching, onset or end of growth there is unsure. At 400 °C in r²SCAN+rVV10; 175 °C in optB88-vdW the cycles don't settle, but swing, and their mean is given. Such swings need the model's uniform layer, and may not be real.", "rev-vdW-DF2": 25.0, "r²SCAN+rVV10": 0.0, "optB88-vdW": 0.0, "RPBE": 50.0}, {"member": "[RuCl2(CO)3]2", "note": "The precursor's carbon has no sink in the model's main runs, so any that stays shuts the face, and limits the growth by assumption. A lack of deposition by the precursor alone, or a window's upper end, is therefore no sign that it's stable. In the other limit, if its carbon can also become graphite with no barrier, which may be too easy, the precursor alone first goes on depositing at 300 °C in rev-vdW-DF2. Only bare C atoms and chains become graphite, so any other fragments can jam the face, and delay that by over 100 K. RuCl3 (which is assumed to be as volatile as RuI3) leaves as fast as its vapour pressure in the model allows at 425 to 475 °C in rev-vdW-DF2; 375 to 550 °C in r²SCAN+rVV10; 425 to 525 °C in optB88-vdW. That rate is an upper bound, and the pressure can be several powers of ten off, so any etching, onset or end of growth there is unsure.", "rev-vdW-DF2": 0.0, "r²SCAN+rVV10": 0.0, "optB88-vdW": 0.0, "RPBE": 75.0}], "agreement": {"margin": 25.0, "all methods but RPBE": {"on_each_member's_sign": {"agree": 0, "disagree": 0, "too_close_to_tell": 9}, "on_each_pair's_order": {"agree": 0, "disagree": 0, "too_close_to_tell": 36}}, "all methods": {"on_each_member's_sign": {"agree": 0, "disagree": 0, "too_close_to_tell": 9}, "on_each_pair's_order": {"agree": 0, "disagree": 0, "too_close_to_tell": 36}}, "r²SCAN+rVV10 against rev-vdW-DF2": {"on_each_member's_sign": {"agree": 0, "disagree": 0, "too_close_to_tell": 9}, "on_each_pair's_order": {"agree": 0, "disagree": 0, "too_close_to_tell": 36}, "mean_difference": -2.78, "mean_absolute_difference_as_percent_of_the_mean_size": null, "mean_absolute_difference_in_changes_between_members_as_percent_of_their_mean_size": null}, "optB88-vdW against rev-vdW-DF2": {"on_each_member's_sign": {"agree": 0, "disagree": 0, "too_close_to_tell": 9}, "on_each_pair's_order": {"agree": 0, "disagree": 0, "too_close_to_tell": 36}, "mean_difference": 2.78, "mean_absolute_difference_as_percent_of_the_mean_size": null, "mean_absolute_difference_in_changes_between_members_as_percent_of_their_mean_size": null}, "RPBE against rev-vdW-DF2": {"on_each_member's_sign": {"agree": 0, "disagree": 0, "too_close_to_tell": 9}, "on_each_pair's_order": {"agree": 0, "disagree": 0, "too_close_to_tell": 36}, "mean_difference": 16.7, "mean_absolute_difference_as_percent_of_the_mean_size": null, "mean_absolute_difference_in_changes_between_members_as_percent_of_their_mean_size": null}}}]}